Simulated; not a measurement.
{"material": "I4₁/amd Sn(100) on P-43m Cu₃TaSe₄(110)", "family": "metals on semiconductors and insulators", "design": {"substrate": "Cu3TaSe4", "film": "Sn", "fit": 1}, "method": "One abrupt interface between two stoichiometric slabs in vacuum, at 0 K, with the film strained to the substrate. Indices are on the axes of each space group's standard setting. Each crystal was relaxed beforehand in r²SCAN+rVV10 in VASP. The learned potential PET-MAD ranked its faces and endings, and with D3 chose the arrangement, and but for magnetic metals and some other magnets set the film's thinning and inner displacements and each slab's far face, which DFT holds as they are. r²SCAN+rVV10 in our DFT code (PAW, 480 eV, dipole correction) relaxed up to 6 Å on each side of the interface, and the same atoms of each slab alone, for up to three pairs of endings. The values are those of the pair with the highest work of separation less the cost of its two cuts, which is the potential's less what the bare slabs gain in DFT. Band edges are those of the unstrained bulk crystals in HSE06, plus any spin–orbit shift from r²SCAN in VASP, lined up by the atoms' potentials in each slab's middle, and followed to the interface along any field there.", "check_against_measurements": {"summary": "The barriers were compared with published measurements on 249 pairs, whatever face was measured and with a pair's two barriers related by its measured gap, and were 0.45 eV off for electrons and 0.53 for holes (root mean square), with the largest misses on wide gaps. Their differences between two substrates under one metal beat predicting none, though for electrons only narrowly without the gaps of over 5 eV, but those between two metals on one substrate didn't: they were 0.44 eV off against 0.38, though 70% of those measured at 0.2 eV or more had the right sign. The works were compared with those of 62 pairs, mostly from liquid drops on ceramics or glass and then raised by 28% (the median by which the solid metals' calculated surface energies exceed their liquids' measured surface tensions), and were 0.76 J/m² too high on average, most of all on nitrides, SiC and diamond, and their differences were worse than predicting none (1.04 against 0.54 J/m²). The dipole is unchecked. Where two metals' barriers were calculated to differ by 0.65 eV or more, the measured difference was typically a third of that, so a ranking of metals is the calculation's, and may not hold in real contacts. The 25 electron barriers that were calculated at 0.6 eV or less, with 1.5 eV or more for holes, were 0.5 eV too low on average. About a fifth of the library was added after this comparison: most of its magnets, ordered alloys and semimetals, every crystal of over 24 atoms, and those with Pr, Nd or a noble gas. Eleven electron barriers with those metals, seven of them Cr's, were then 0.77 eV off, or 0.43 without Cr on BN, which was 2.2 eV too low. Three more were stopped unfinished.", "properties": {"electron barrier": {"bar": "missed, with an error in a change of substrate of 0.63 eV, against a bar of 0.40 and 1.31 for predicting no change", "least_change_taken_as_resolved": "0.65 eV"}, "hole barrier": {"bar": "missed, with an error in a change of substrate of 0.80 eV, against a bar of 0.40 and 1.71 for predicting no change", "least_change_taken_as_resolved": "0.8 eV"}}, "failed": {"a barrier's change between two metals on one substrate": "an error of 0.44 eV, against a bar of 0.40 and 0.38 for predicting no change", "work of separation": "an error in a change of 1.04 J/m², against a bar of 0.45 and 0.54 for predicting no change"}}, "known_limit": "Against measurements of liquid metals on crystals with a gap, this method's works of separation did worse than predicting no change. They are those of ideal, clean faces, and can be many times the measured ones, above all on diamond, SiC and nitrides.", "warnings": ["Nothing tests how far the two crystals would react in time, or whether this interface could be grown. Other faces, endings or oxygen contents can give very different values."], "caution": "Some of these results are doubtful; see the notes after them.", "substrate": {"formula": "Cu3TaSe4", "space_group": "P-43m", "lattice_lengths_A": [5.619, 5.619, 5.619], "face": "(110)", "cells_in_the_ending": 1, "outer_planes_before_relaxing": "CuSe, CuTaSe₂ at 2.0 Å (the cut goes through a plane of Cu₂Se₂, and leaves it partly filled, with CuSe)", "on_the_relaxed_bare_face": "each element's outermost atom lies at a depth of 0.0 Å for Se, 0.4 Å for Cu and 2.0 Å for Ta", "hse06_gap_eV": 2.39, "r2scan_rvv10_gap_without_spin_orbit_coupling_eV": 1.74, "spin_orbit_coupling_included": true, "bare_ionisation_energy_eV": 5.32, "bare_electron_affinity_eV": 2.92}, "film": {"formula": "Sn", "space_group": "I4_1/amd", "lattice_lengths_A": [5.836, 5.836, 3.185], "face": "(100)", "cells_in_the_ending": 1, "outer_planes_before_relaxing": "Sn₂, Sn₂ at 2.9 Å", "note": "The lattice lengths are the unstrained crystal's, and the bare levels the strained film's.", "bare_work_function_eV": 4.13}, "fit": "5 cells of Sn(100) on 2 of Cu₃TaSe₄(110), with [010] along [001], in 89.3 Å² and 120 atoms; the film is strained by −0.2% and −3.7% in the plane and +1.8% along its normal", "values": {"electron_barrier_eV": 1.45, "hole_barrier_eV": 0.94, "work_of_separation_J_per_m2": 0.65, "shortest_distance_across_A": 2.66, "interface_dipole_eV": -0.25}, "standard_errors": {}, "definitions": {"electron_barrier_eV": "The substrate's conduction edge less the Fermi level.", "hole_barrier_eV": "The Fermi level less the substrate's valence edge.", "work_of_separation_J_per_m2": "The energy to part the interface into two relaxed slabs, with the film still strained.", "shortest_distance_across_A": "The shortest distance between an atom of the substrate and one of the film.", "interface_dipole_eV": "How far joining raises the film's levels against the substrate's, from where a common vacuum level puts them."}, "search": ["the learned potential PET-MAD, with D3's dispersion, relaxed 32 placings, and has a work of separation of 0.68 J/m² for this one", "Cu₃TaSe₄ ends, before relaxing and in one cell of its face, in CuSe, CuTaSe₂ at 2.0 Å (the cut goes through a plane of Cu₂Se₂, and leaves it partly filled, with CuSe)", "Sn ends, before relaxing and in one cell of its face, in Sn₂, Sn₂ at 2.9 Å"], "other_endings": [], "bonding": "shortest distance across 2.66 Å (Sn–Cu, the film's atom first); contacts within 1.17 times their covalent radii and 0.7 Å of both atoms' shortest: Sn–Cu 6.7 per nm² at 2.66–2.96 Å, Sn–Se 1.1 per nm² at 2.92 Å", "structure": {"cell_A": [[5.619, 0.0, 0.0], [0.0, 15.894, 0.0], [0.0, 0.0, 44.8]], "symbols": "Se Cu Cu Ta Se Se Se Cu Cu Se Cu Ta Se Se Se Cu Cu Se Cu Ta Se Se Se Cu Cu Se Cu Ta Se Se Se Cu Cu Se Cu Ta Se Se Cu Se Se Cu Cu Ta Se Se Se Cu Cu Se Cu Ta Se Se Se Cu Cu Se Cu Ta Se Se Se Cu Cu Se Cu Ta Se Se Se Cu Cu Se Cu Ta Se Se Cu Se Sn Sn Sn Sn Sn Sn Sn Sn Sn Sn Sn Sn Sn Sn Sn Sn Sn Sn Sn Sn Sn Sn Sn Sn Sn Sn Sn Sn Sn Sn Sn Sn Sn Sn Sn Sn Sn Sn Sn Sn", "substrate_atoms": 80, "positions_from_the_learned_potential_A": [[4.29, 4.2, 6.85], [3.06, 6.09, 7.34], [0.01, 4.0, 8.86], [2.81, 3.97, 8.81], [1.39, 6.02, 8.96], [1.41, 2.01, 8.79], [4.22, 0.0, 10.83], [2.75, 1.96, 10.81], [2.86, 5.93, 10.88], [4.2, 3.93, 10.83], [0.0, 0.0, 12.83], [2.81, 0.0, 12.83], [1.4, 2.0, 12.83], [1.4, 5.95, 12.83], [4.22, 3.97, 14.81], [2.81, 5.96, 14.82], [2.81, 1.99, 14.82], [4.22, 0.0, 14.83], [0.0, 3.97, 16.8], [2.81, 3.97, 16.8], [1.4, 5.97, 16.8], [1.4, 1.98, 16.8], [4.22, 0.0, 18.78], [2.81, 1.99, 18.79], [2.81, 5.96, 18.79], [4.22, 3.97, 18.8], [0.0, 0.0, 20.78], [2.81, 0.0, 20.78], [1.4, 2.0, 20.78], [1.4, 5.95, 20.78], [4.26, 4.02, 22.63], [2.83, 5.99, 22.77], [2.86, 2.02, 22.71], [4.22, 0.0, 22.77], [0.21, 4.02, 24.44], [2.97, 3.95, 24.71], [1.62, 5.99, 24.9], [1.53, 2.02, 24.71], [2.93, 5.65, 26.98], [4.57, 3.84, 26.52], [4.29, 12.15, 6.85], [3.06, 14.04, 7.34], [0.01, 11.94, 8.86], [2.81, 11.91, 8.81], [1.39, 13.97, 8.96], [1.41, 9.96, 8.79], [4.22, 7.95, 10.83], [2.75, 9.91, 10.81], [2.86, 13.88, 10.88], [4.2, 11.88, 10.83], [0.0, 7.95, 12.83], [2.81, 7.95, 12.83], [1.4, 9.94, 12.83], [1.4, 13.9, 12.83], [4.22, 11.92, 14.81], [2.81, 13.91, 14.82], [2.81, 9.93, 14.82], [4.22, 7.95, 14.83], [0.0, 11.92, 16.8], [2.81, 11.92, 16.8], [1.4, 13.92, 16.8], [1.4, 9.92, 16.8], [4.22, 7.95, 18.78], [2.81, 9.93, 18.79], [2.81, 13.91, 18.79], [4.22, 11.92, 18.8], [0.0, 7.95, 20.78], [2.81, 7.95, 20.78], [1.4, 9.94, 20.78], [1.4, 13.9, 20.78], [4.15, 11.94, 22.7], [2.77, 13.94, 22.8], [2.77, 9.93, 22.76], [4.23, 7.97, 22.77], [0.03, 11.91, 24.56], [2.8, 11.88, 24.74], [1.43, 13.91, 24.88], [1.4, 9.92, 24.75], [2.43, 13.42, 27.1], [4.34, 11.88, 26.61], [1.31, 5.73, 37.95], [4.12, 3.86, 37.95], [4.12, 4.15, 34.98], [1.31, 5.43, 34.98], [1.3, 5.68, 31.95], [4.15, 3.81, 32.17], [3.97, 4.18, 29.26], [1.12, 5.55, 28.95], [1.31, 8.91, 37.95], [4.12, 7.04, 37.95], [4.12, 7.33, 34.98], [1.31, 8.61, 34.98], [1.28, 8.86, 31.96], [4.09, 7.02, 31.81], [4.02, 7.37, 28.73], [1.2, 8.74, 28.96], [1.31, 12.09, 37.95], [4.12, 10.22, 37.95], [4.12, 10.51, 34.98], [1.31, 11.79, 34.98], [1.32, 12.04, 31.99], [4.1, 10.18, 32.12], [4.08, 10.45, 29.15], [1.3, 11.85, 29.02], [1.31, 15.27, 37.95], [4.12, 13.4, 37.95], [4.12, 13.69, 34.98], [1.31, 14.97, 34.98], [1.35, 15.19, 31.93], [4.12, 13.35, 32.07], [4.24, 13.8, 29.14], [1.37, 15.13, 28.83], [1.31, 2.55, 37.95], [4.12, 0.69, 37.95], [4.12, 0.97, 34.98], [1.31, 2.26, 34.98], [1.34, 2.49, 31.98], [4.15, 0.64, 31.96], [4.13, 1.02, 29.0], [1.31, 2.35, 29.0]], "relaxed_positions_A": [[4.29, 4.2, 6.85], [3.06, 6.09, 7.34], [0.01, 4.0, 8.86], [2.81, 3.97, 8.81], [1.39, 6.02, 8.96], [1.41, 2.01, 8.79], [4.22, 0.0, 10.83], [2.75, 1.96, 10.81], [2.86, 5.93, 10.88], [4.2, 3.93, 10.83], [0.0, 0.0, 12.83], [2.81, 0.0, 12.83], [1.4, 2.0, 12.83], [1.4, 5.95, 12.83], [4.22, 3.97, 14.81], [2.81, 5.96, 14.82], [2.81, 1.99, 14.82], [4.22, 0.0, 14.83], [0.0, 3.97, 16.8], [2.81, 3.97, 16.8], [1.4, 5.97, 16.8], [1.4, 1.98, 16.8], [4.22, 0.0, 18.78], [2.81, 1.99, 18.79], [2.81, 5.96, 18.79], [4.22, 3.97, 18.8], [0.0, 0.0, 20.78], [2.81, 0.0, 20.78], [1.4, 2.0, 20.78], [1.4, 5.95, 20.78], [4.25, 4.02, 22.64], [2.83, 5.99, 22.79], [2.85, 2.01, 22.71], [4.23, 0.0, 22.77], [0.14, 4.02, 24.51], [2.91, 3.92, 24.7], [1.58, 5.98, 24.91], [1.47, 2.0, 24.68], [2.93, 5.63, 26.97], [4.46, 3.75, 26.52], [4.29, 12.15, 6.85], [3.06, 14.04, 7.34], [0.01, 11.94, 8.86], [2.81, 11.91, 8.81], [1.39, 13.97, 8.96], [1.41, 9.96, 8.79], [4.22, 7.95, 10.83], [2.75, 9.91, 10.81], [2.86, 13.88, 10.88], [4.2, 11.88, 10.83], [0.0, 7.95, 12.83], [2.81, 7.95, 12.83], [1.4, 9.94, 12.83], [1.4, 13.9, 12.83], [4.22, 11.92, 14.81], [2.81, 13.91, 14.82], [2.81, 9.93, 14.82], [4.22, 7.95, 14.83], [0.0, 11.92, 16.8], [2.81, 11.92, 16.8], [1.4, 13.92, 16.8], [1.4, 9.92, 16.8], [4.22, 7.95, 18.78], [2.81, 9.93, 18.79], [2.81, 13.91, 18.79], [4.22, 11.92, 18.8], [0.0, 7.95, 20.78], [2.81, 7.95, 20.78], [1.4, 9.94, 20.78], [1.4, 13.9, 20.78], [4.17, 11.95, 22.67], [2.78, 13.94, 22.81], [2.8, 9.94, 22.74], [4.23, 7.97, 22.77], [0.03, 11.93, 24.56], [2.81, 11.88, 24.71], [1.44, 13.91, 24.9], [1.4, 9.93, 24.71], [2.52, 13.41, 27.12], [4.33, 11.81, 26.57], [1.31, 5.74, 38.01], [4.12, 3.88, 38.01], [4.12, 4.16, 35.04], [1.31, 5.45, 35.04], [1.3, 5.66, 31.97], [4.14, 3.88, 32.23], [3.98, 4.23, 29.36], [1.13, 5.52, 28.99], [1.31, 8.92, 38.01], [4.12, 7.05, 38.01], [4.12, 7.34, 35.04], [1.31, 8.62, 35.04], [1.28, 8.86, 32.03], [4.08, 7.07, 31.65], [4.07, 7.43, 28.59], [1.26, 8.73, 29.07], [1.31, 12.1, 38.01], [4.12, 10.23, 38.01], [4.12, 10.52, 35.04], [1.31, 11.8, 35.04], [1.31, 12.03, 32.0], [4.1, 10.21, 32.18], [4.12, 10.47, 29.3], [1.31, 11.84, 29.06], [1.31, 15.28, 38.01], [4.12, 13.41, 38.01], [4.12, 13.7, 35.04], [1.31, 14.98, 35.04], [1.37, 15.18, 31.83], [4.12, 13.4, 32.12], [4.27, 13.75, 29.21], [1.36, 15.15, 28.78], [1.31, 2.56, 38.01], [4.12, 0.7, 38.01], [4.12, 0.98, 35.04], [1.31, 2.27, 35.04], [1.34, 2.49, 32.02], [4.17, 0.72, 32.05], [4.11, 1.06, 29.12], [1.28, 2.41, 29.07]], "largest_force_eV_per_A": 0.046}, "notes_on_the_results": {"warnings": ["Cu₃TaSe₄'s bare levels, and so the dipole, are those of its partly filled plane, and may be far from a real surface's. So may the line-up, where the crystals hardly bond.", "In the joined cell, through much of the slab of Sn, some distances between neighbours have changed by about 0.3 Å beyond any strain, so it may no longer have the structure that is named."]}, "run_times": ["structure search with the learned potential PET-MAD and D3 (120 atoms): 157 s on 16 vCPUs (AMD EPYC).", "r²SCAN+rVV10 potentials and edges of a bulk crystal in our DFT code (8 atoms): 5 s on 16 vCPUs (AMD EPYC).", "HSE06 band edges of a bulk crystal in our DFT code (8 atoms): 12 s on 16 vCPUs (AMD EPYC).", "r²SCAN+rVV10 relaxation of a slab in our DFT code, 3 runs (40 to 120 atoms): 90 to 961 s each on 16 vCPUs (AMD EPYC).", "r²SCAN+rVV10 single point of a slab in our DFT code, 3 runs (40 to 120 atoms): 25 to 318 s each on 16 vCPUs (AMD EPYC)."]}